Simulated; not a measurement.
{"series": "Interstitials diffusing along the coincidence interface of tetragonal MoSi2(110) with β-Si3N4(0001)", "what_changes": "the moving element", "about": "These values are gathered from the members' own records, and the series may have further members that aren't given here. A pair of members is compared in the methods that have both. The methods disagree on it if two put it in opposite orders, each by more than any stated margin, and it's otherwise too close to tell if one is within that margin. Signs are counted likewise. A percentage is null where the mean size is within the margin. Agreement between methods doesn't show that they're right.", "quantities": [{"quantity": "migration barrier in the easiest direction, in eV", "methods_and_checks": ["r²SCAN forms and saddles in the DFT code, from a learned potential's search, with the other methods as single points on those structures, scaled to their own lattices. They're at 0 K, with one defect in a small periodic cell. Each migration barrier counts from the lowest state in its own cell, so an interface that binds the mover can have a higher one than the crystal and still carry more. A migration barrier leaves out the cost of forming the defect. Antisites weren't sought beside a guest, while one of the host's own defects stands for any small group that was found with that atom less or more. Guests weren't tried inside the liner or cap. This sort missed its lab check, of activation energies along wires' interfaces. Differences between liners or caps were off by 0.39 eV, or 128% of their measured size. Real liners and caps are often amorphous, and ours are crystals."], "members": [{"member": "H as an interstitial", "note": "For H as an interstitial, at the interface: its lowest form also has Si of the clean cell over 0.7 Å from any site, as when the guest pushes an atom aside or takes its place, or the other material flexes. The relaxed hops of its routes don't pass that form, so its barriers assume equilibrium between the forms, and leaving it may take more.", "r²SCAN": 1.26, "PBEsol": 1.45, "RPBE": 1.38}, {"member": "B as an interstitial", "r²SCAN": 2.27, "PBEsol": 2.0, "RPBE": 2.04}, {"member": "C as an interstitial", "r²SCAN": 2.83, "PBEsol": 2.76, "RPBE": 2.54}, {"member": "N as an interstitial", "r²SCAN": 2.43, "PBEsol": 2.25, "RPBE": 2.07}, {"member": "O as an interstitial", "note": "For O as an interstitial, at the interface: its lowest form also has Si of the clean cell over 0.7 Å from any site, as when the guest pushes an atom aside or takes its place, or the other material flexes. Its routes don't pass that form, so its barriers assume equilibrium between the forms, and leaving it may take more.", "r²SCAN": 1.45, "PBEsol": 1.33, "RPBE": 1.27}, {"member": "F as an interstitial", "note": "For F as an interstitial, at the interface: its lowest form also has Si of the clean cell over 0.7 Å from any site, as when the guest pushes an atom aside or takes its place, or the other material flexes.", "r²SCAN": 1.35, "PBEsol": 1.01, "RPBE": 1.13}, {"member": "the Si interstitial", "note": "For the Si interstitial, at the interface: its highest hop along [-111] moves 4 atoms at once, by 6.8 Å in all, in a cell only 7.8 Å wide, so its barrier may depend on that width.", "r²SCAN": 1.78, "PBEsol": 1.76, "RPBE": 1.69}, {"member": "the Mo interstitial", "note": "For the Mo interstitial, at the interface: the host can rebuild around it into a structure that is 0.45 eV lower in r²SCAN, at the relaxations' settings. That was set aside, so its forms here are only metastable, and a route through rebuilt ones might have a lower top. For the Mo interstitial, at the interface: its route along [-111] passes a form with an atom on another element's site, and such routes weren't sought systematically.", "r²SCAN": 2.68, "PBEsol": 2.71, "RPBE": 2.35}], "agreement": {"all methods": {"on_each_member's_sign": {"agree": 8, "disagree": 0}, "on_each_pair's_order": {"agree": 24, "disagree": 2, "too_close_to_tell": 2}}, "PBEsol against r²SCAN": {"on_each_member's_sign": {"agree": 8, "disagree": 0}, "on_each_pair's_order": {"agree": 25, "disagree": 2, "too_close_to_tell": 1}, "mean_difference": -0.0975, "mean_absolute_difference_as_percent_of_the_mean_size": 7.6, "mean_absolute_difference_in_changes_between_members_as_percent_of_their_mean_size": 27.2}, "RPBE against r²SCAN": {"on_each_member's_sign": {"agree": 8, "disagree": 0}, "on_each_pair's_order": {"agree": 25, "disagree": 2, "too_close_to_tell": 1}, "mean_difference": -0.198, "mean_absolute_difference_as_percent_of_the_mean_size": 11.3, "mean_absolute_difference_in_changes_between_members_as_percent_of_their_mean_size": 23.3}}}, {"quantity": "segregation energy of the lowest state, in eV (negative where it's bound)", "methods_and_checks": ["r²SCAN forms and saddles in the DFT code, from a learned potential's search, with the other methods as single points on those structures, scaled to their own lattices. They're at 0 K, with one defect in a small periodic cell. Each migration barrier counts from the lowest state in its own cell, so an interface that binds the mover can have a higher one than the crystal and still carry more. A migration barrier leaves out the cost of forming the defect. Antisites weren't sought beside a guest, while one of the host's own defects stands for any small group that was found with that atom less or more. Guests weren't tried inside the liner or cap. This sort missed its lab check, of activation energies along wires' interfaces. Differences between liners or caps were off by 0.39 eV, or 128% of their measured size. Real liners and caps are often amorphous, and ours are crystals. The perfect crystal's energy, from which a segregation energy counts, is corrected to a cell of 432 sites, by a method's own change there, or else by that of r²SCAN (or RPBE, for RPBE+D4). In MoSi2 and WSi2 a defect's energy can converge slowly with the cell's size. So a weak binding's sign may differ at a lower coverage. "], "members": [{"member": "H as an interstitial", "note": "For H as an interstitial, at the interface: its lowest form also has Si of the clean cell over 0.7 Å from any site, as when the guest pushes an atom aside or takes its place, or the other material flexes. The relaxed hops of its routes don't pass that form, so its barriers assume equilibrium between the forms, and leaving it may take more.", "r²SCAN": -1.77, "PBEsol": -1.79, "RPBE": -1.81}, {"member": "B as an interstitial", "r²SCAN": -2.95, "PBEsol": -2.83, "RPBE": -2.88}, {"member": "C as an interstitial", "r²SCAN": -4.86, "PBEsol": -4.35, "RPBE": -4.38}, {"member": "N as an interstitial", "r²SCAN": -4.54, "PBEsol": -3.92, "RPBE": -3.89}, {"member": "O as an interstitial", "note": "For O as an interstitial, at the interface: its lowest form also has Si of the clean cell over 0.7 Å from any site, as when the guest pushes an atom aside or takes its place, or the other material flexes. Its routes don't pass that form, so its barriers assume equilibrium between the forms, and leaving it may take more.", "r²SCAN": -4.05, "PBEsol": -3.53, "RPBE": -3.55}, {"member": "F as an interstitial", "note": "For F as an interstitial, at the interface: its lowest form also has Si of the clean cell over 0.7 Å from any site, as when the guest pushes an atom aside or takes its place, or the other material flexes.", "r²SCAN": -5.03, "PBEsol": -4.71, "RPBE": -4.73}, {"member": "the Si interstitial", "note": "For the Si interstitial, at the interface: its highest hop along [-111] moves 4 atoms at once, by 6.8 Å in all, in a cell only 7.8 Å wide, so its barrier may depend on that width.", "r²SCAN": -5.55, "PBEsol": -5.58, "RPBE": -5.2}, {"member": "the Mo interstitial", "note": "For the Mo interstitial, at the interface: the host can rebuild around it into a structure that is 0.45 eV lower in r²SCAN, at the relaxations' settings. That was set aside, so its forms here are only metastable, and a route through rebuilt ones might have a lower top. For the Mo interstitial, at the interface: its route along [-111] passes a form with an atom on another element's site, and such routes weren't sought systematically.", "r²SCAN": -7.05, "PBEsol": -6.83, "RPBE": -6.36}], "agreement": {"all methods": {"on_each_member's_sign": {"agree": 8, "disagree": 0}, "on_each_pair's_order": {"agree": 28, "disagree": 0}}, "PBEsol against r²SCAN": {"on_each_member's_sign": {"agree": 8, "disagree": 0}, "on_each_pair's_order": {"agree": 28, "disagree": 0}, "mean_difference": 0.283, "mean_absolute_difference_as_percent_of_the_mean_size": 6.6, "mean_absolute_difference_in_changes_between_members_as_percent_of_their_mean_size": 16.0}, "RPBE against r²SCAN": {"on_each_member's_sign": {"agree": 8, "disagree": 0}, "on_each_pair's_order": {"agree": 28, "disagree": 0}, "mean_difference": 0.375, "mean_absolute_difference_as_percent_of_the_mean_size": 8.6, "mean_absolute_difference_in_changes_between_members_as_percent_of_their_mean_size": 16.4}}}, {"quantity": "migration barrier in the easiest direction less the perfect crystal's, in eV", "methods_and_checks": ["r²SCAN forms and saddles in the DFT code, from a learned potential's search, with the other methods as single points on those structures, scaled to their own lattices. They're at 0 K, with one defect in a small periodic cell. Each migration barrier counts from the lowest state in its own cell, so an interface that binds the mover can have a higher one than the crystal and still carry more. A migration barrier leaves out the cost of forming the defect. Antisites weren't sought beside a guest, while one of the host's own defects stands for any small group that was found with that atom less or more. Guests weren't tried inside the liner or cap. This sort missed its lab check, of activation energies along wires' interfaces. Differences between liners or caps were off by 0.39 eV, or 128% of their measured size. Real liners and caps are often amorphous, and ours are crystals."], "members": [{"member": "H as an interstitial", "note": "For H as an interstitial, at the interface: its lowest form also has Si of the clean cell over 0.7 Å from any site, as when the guest pushes an atom aside or takes its place, or the other material flexes. The relaxed hops of its routes don't pass that form, so its barriers assume equilibrium between the forms, and leaving it may take more.", "r²SCAN": 0.9, "PBEsol": 1.02, "RPBE": 1.02}, {"member": "B as an interstitial"}, {"member": "C as an interstitial", "r²SCAN": 2.31, "PBEsol": 2.36, "RPBE": 2.18}, {"member": "N as an interstitial", "r²SCAN": 1.47, "PBEsol": 1.31, "RPBE": 1.21}, {"member": "O as an interstitial", "note": "For O as an interstitial, at the interface: its lowest form also has Si of the clean cell over 0.7 Å from any site, as when the guest pushes an atom aside or takes its place, or the other material flexes. Its routes don't pass that form, so its barriers assume equilibrium between the forms, and leaving it may take more.", "r²SCAN": 0.59, "PBEsol": 0.46, "RPBE": 0.46}, {"member": "F as an interstitial", "note": "For F as an interstitial, at the interface: its lowest form also has Si of the clean cell over 0.7 Å from any site, as when the guest pushes an atom aside or takes its place, or the other material flexes.", "r²SCAN": 0.88, "PBEsol": 0.77, "RPBE": 0.84}, {"member": "the Si interstitial", "note": "For the Si interstitial, at the interface: its highest hop along [-111] moves 4 atoms at once, by 6.8 Å in all, in a cell only 7.8 Å wide, so its barrier may depend on that width.", "r²SCAN": 1.37, "PBEsol": 1.35, "RPBE": 1.31}, {"member": "the Mo interstitial", "note": "For the Mo interstitial, at the interface: the host can rebuild around it into a structure that is 0.45 eV lower in r²SCAN, at the relaxations' settings. That was set aside, so its forms here are only metastable, and a route through rebuilt ones might have a lower top. For the Mo interstitial, at the interface: its route along [-111] passes a form with an atom on another element's site, and such routes weren't sought systematically."}]}, {"quantity": "activation energy of that mover's dilute flux in the easiest direction less the perfect crystal's, in eV (with the segregation energy counted)", "methods_and_checks": ["r²SCAN forms and saddles in the DFT code, from a learned potential's search, with the other methods as single points on those structures, scaled to their own lattices. They're at 0 K, with one defect in a small periodic cell. Each migration barrier counts from the lowest state in its own cell, so an interface that binds the mover can have a higher one than the crystal and still carry more. A migration barrier leaves out the cost of forming the defect. Antisites weren't sought beside a guest, while one of the host's own defects stands for any small group that was found with that atom less or more. Guests weren't tried inside the liner or cap. This sort missed its lab check, of activation energies along wires' interfaces. Differences between liners or caps were off by 0.39 eV, or 128% of their measured size. Real liners and caps are often amorphous, and ours are crystals. The perfect crystal's energy, from which a segregation energy counts, is corrected to a cell of 432 sites, by a method's own change there, or else by that of r²SCAN (or RPBE, for RPBE+D4). In MoSi2 and WSi2 a defect's energy can converge slowly with the cell's size. So a weak binding's sign may differ at a lower coverage. "], "members": [{"member": "H as an interstitial", "note": "For H as an interstitial, at the interface: its lowest form also has Si of the clean cell over 0.7 Å from any site, as when the guest pushes an atom aside or takes its place, or the other material flexes. The relaxed hops of its routes don't pass that form, so its barriers assume equilibrium between the forms, and leaving it may take more.", "r²SCAN": -0.87, "PBEsol": -0.76, "RPBE": -0.78}, {"member": "B as an interstitial", "r²SCAN": -2.83, "PBEsol": -2.78, "RPBE": -2.64}, {"member": "C as an interstitial", "r²SCAN": -2.55, "PBEsol": -1.99, "RPBE": -2.2}, {"member": "N as an interstitial", "r²SCAN": -3.08, "PBEsol": -2.61, "RPBE": -2.69}, {"member": "O as an interstitial", "note": "For O as an interstitial, at the interface: its lowest form also has Si of the clean cell over 0.7 Å from any site, as when the guest pushes an atom aside or takes its place, or the other material flexes. Its routes don't pass that form, so its barriers assume equilibrium between the forms, and leaving it may take more.", "r²SCAN": -3.46, "PBEsol": -3.06, "RPBE": -3.09}, {"member": "F as an interstitial", "note": "For F as an interstitial, at the interface: its lowest form also has Si of the clean cell over 0.7 Å from any site, as when the guest pushes an atom aside or takes its place, or the other material flexes.", "r²SCAN": -4.14, "PBEsol": -3.94, "RPBE": -3.89}, {"member": "the Si interstitial", "note": "For the Si interstitial, at the interface: its highest hop along [-111] moves 4 atoms at once, by 6.8 Å in all, in a cell only 7.8 Å wide, so its barrier may depend on that width.", "r²SCAN": -4.18, "PBEsol": -4.23, "RPBE": -3.89}, {"member": "the Mo interstitial", "note": "For the Mo interstitial, at the interface: the host can rebuild around it into a structure that is 0.45 eV lower in r²SCAN, at the relaxations' settings. That was set aside, so its forms here are only metastable, and a route through rebuilt ones might have a lower top. For the Mo interstitial, at the interface: its route along [-111] passes a form with an atom on another element's site, and such routes weren't sought systematically.", "r²SCAN": -5.76, "PBEsol": -5.35, "RPBE": -5.27}], "agreement": {"all methods": {"on_each_member's_sign": {"agree": 8, "disagree": 0}, "on_each_pair's_order": {"agree": 26, "disagree": 1, "too_close_to_tell": 1}}, "PBEsol against r²SCAN": {"on_each_member's_sign": {"agree": 8, "disagree": 0}, "on_each_pair's_order": {"agree": 26, "disagree": 1, "too_close_to_tell": 1}, "mean_difference": 0.269, "mean_absolute_difference_as_percent_of_the_mean_size": 8.4, "mean_absolute_difference_in_changes_between_members_as_percent_of_their_mean_size": 16.0}, "RPBE against r²SCAN": {"on_each_member's_sign": {"agree": 8, "disagree": 0}, "on_each_pair's_order": {"agree": 26, "disagree": 0, "too_close_to_tell": 2}, "mean_difference": 0.302, "mean_absolute_difference_as_percent_of_the_mean_size": 9.0, "mean_absolute_difference_in_changes_between_members_as_percent_of_their_mean_size": 9.0}}}]}